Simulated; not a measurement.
{"formula": "NaLiPo", "space_group": "P4/nmm", "property": "band gap", "method": {"name": "HSE06, without phonons or spin–orbit coupling, but for the values that name the coupling", "program": "dft", "known_error": "We have no test against measurement on compounds of Po or At, and in our tests on 56 of Tl, Pb or Bi, HSE06 without spin–orbit coupling missed the measured gap by 0.5 eV on average, and was usually too wide."}, "notes": ["The change that spin–orbit coupling makes to the gap is from HSE06 made self-consistent with it.", "The gap with the coupling is the one to compare with measurement.", "In our tests on 16 gaps under 4 eV, HSE06 with the coupling was 0.2 eV narrower than measured on average, and it can be 1 eV narrower in an ionic crystal.", "Coordinates of k are in the reciprocal axes of the conventional cell.", "The remaining notes are on the crystal's structure and ground state.", "Nearly all the compounds of Po from which the hull is built are copies of like elements' compounds, so a missing competing phase is likelier than usual."], "structure": {"origin_choice": 2, "cell": {"a": 4.615, "c": 7.499}, "sites": [["Na", "2c", 0.25, 0.25, 0.3431], ["Li", "2a", 0.75, 0.25, 0], ["Po", "2c", 0.25, 0.25, 0.7699]], "relaxed_in": "r²SCAN+rVV10", "starting_structure": "a guess, made by putting other elements into another crystal's structure, with its cell estimated from like compounds, by learned potentials and a fit to DFT's volumes"}, "values": {"band_gap_eV": 1.95, "gap_type": "direct", "valence_top_at": "Γ", "conduction_bottom_at": "Γ", "least_direct_gap_eV": 1.95, "band_gap_with_spin_orbit_eV": 1.15, "least_direct_gap_with_spin_orbit_eV": 1.15}, "ground_state": {"method": "r²SCAN+rVV10", "program": "dft", "energy_above_hull_meV_per_atom": 0, "band_gap_eV": 1.88, "band_gap_with_spin_orbit_eV": 1.18, "magnetic_order": "none"}, "notes_on_the_results": {"notes": ["The valence bands are as high at a point near k = (0.12, 0, 0), to within 0.01 eV."]}, "run_times": {"this_property": ["HSE06 single point with band energies, 2 runs (6 atoms): 9 s (32 k-points, bands at 1 k-point) and 16 s (75 k-points, bands at 5 k-points) on 16 vCPUs (Intel Xeon).", "HSE06+SOC single point with band energies (6 atoms, 32 k-points, bands at 1 k-point): 69 s on 16 vCPUs (Intel Xeon).", "Together these used 25 vCPU-minutes."]}}